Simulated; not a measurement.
{"formula": "V11Al", "space_group": "Immm", "property": "orbital make-up of the electronic states", "method": {"name": "r²SCAN, with Löwdin's projections of the states", "program": "our DFT code", "known_error": "In our tests on 61 crystals, our DFT code and VASP agreed within 0.05 eV on a centre and 1 point on a share nine times in ten, but another choice of orbitals often changes a share by 10 to 60% of itself, and typically moves a centre by 0.1 eV, or by 0.3 for an early metal's d and 0.7 for a metal's p."}, "notes": ["Our DFT code projects the states on free atoms' orbitals, made orthogonal by Löwdin's method, and our own script averages over energy, so counts and shares are approximate.", "A shell's centre is the mean energy of the middle 80% of its filled states, over all its element's atoms, and its marks are the means around their 10% and 90% points. Its count includes its share of the bonds, so a formally empty shell has one too.", "Energies are from the Fermi level, and states are counted down to −17 eV. A shell may have gaps between its marks, so its centre is a mean and needn't be a level. Weight in a distant band can pull a mark far out, and the centre too.", "Densities of states are of both spins, and are converged to about 5%, except beside narrow peaks and in dips. Those at the Fermi level are averaged over about 0.1 eV, so beside a steep edge they take in its tail.", "The rest of the states lies in shells that aren't named, such as most elements' outer s, or in no orbital, as between the atoms. Most metals' empty p shells aren't projected on, so their neighbours' counts and shares take in part of that weight.", "The remaining notes are on the crystal's structure and ground state.", "r²SCAN can give a metal moments that are too large, or that the real one lacks, and can choose the wrong order."], "values": {"filled_shells": {"V 3d": {"electrons_per_atom": 4.0, "centre_eV": -1.57, "lower_mark_eV": -3.1, "upper_mark_eV": -0.4}, "Al 3p": {"electrons_per_atom": 2.7, "centre_eV": -2.75, "lower_mark_eV": -4.8, "upper_mark_eV": -0.7}}, "states_at_the_fermi_level_per_eV_per_atom": 1.25, "mean_states_per_eV_per_atom_in_ranges_from_the_fermi_level": {"−1.5 to 0 eV": 1.45, "−0.3 to 0 eV": 1.21, "0 to 0.3 eV": 1.3, "0 to 1.5 eV": 0.85}, "shares_at_the_fermi_level_percent": {"V 3d": 89, "Al 3p": 2, "the rest": 10}, "states_at_the_fermi_level_per_eV_per_atom_of_its_element": {"V 3d": 1.2, "Al 3p": 0.28}}, "structure": {"cell": {"a": 4.263, "b": 6.03, "c": 12.776}, "sites": [["V", "2a", 0, 0, 0], ["V", "4h", 0, 0.268, 0.5], ["V", "4i", 0, 0, 0.3375], ["V", "4j", 0.5, 0, 0.1683], ["V", "8l", 0, 0.2431, 0.1725], ["Al", "2d", 0.5, 0, 0.5]], "relaxed_in": "r²SCAN", "starting_structure": "a guess, made by putting other elements into another crystal's structure, and relaxing or resizing it with learned potentials"}, "ground_state": {"method": "r²SCAN", "program": "our DFT code", "energy_above_hull_meV_per_atom": 16, "magnetic_order": "antiferromagnetic"}, "notes_on_the_results": {"notes": ["Within 1.5 eV of the Fermi level the density of states, per eV and atom and averaged over about 0.1 eV, is highest (2.27) at −1.20 eV. It stays above half of that from −1.78 to −0.63 eV. Within 1.5 eV of the Fermi level it is lowest (0.54) at +0.65 eV."]}, "run_times": {"this_property": ["Our DFT code, r²SCAN single point with density of states (12 atoms, 9×9×9 k-mesh, 16×16×16 k-mesh for the density of states, spin-polarised): 3.0 min on 16 vCPUs (AMD EPYC)."]}}